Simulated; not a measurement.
{"material": "I-42d CuAlTe₂(001) on Pbca PdSe₂(001)", "family": "junctions of semiconductors and insulators", "design": {"substrate": "PdSe2", "film": "CuAlTe2", "fit": 1}, "method": "One abrupt interface between two stoichiometric slabs in vacuum, at 0 K, with the film strained to the substrate. Indices are on the axes of each space group's standard setting. Each crystal was relaxed beforehand in r²SCAN+rVV10 in VASP. The learned potential PET-MAD ranked its faces and endings, and with D3 chose the arrangement, and but for magnetic metals and some other magnets set the film's thinning and inner displacements and each slab's far face, which DFT holds as they are. r²SCAN+rVV10 in our DFT code (PAW, 480 eV, dipole correction) relaxed up to 6 Å on each side of the interface, and the same atoms of each slab alone, for up to three pairs of endings. The values are those of the pair with the highest work of separation less the cost of its two cuts, which is the potential's less what the bare slabs gain in DFT. Band edges are those of the unstrained bulk crystals in HSE06, plus any spin–orbit shift, lined up by the atoms' potentials in each slab's middle, and followed to the interface along any field there. The spin–orbit shifts of PdSe₂ are HSE06's own, on that build. They're how far the whole zone's edges move, against the mean potential, when the coupling is turned on. The spin–orbit shifts of CuAlTe₂ are from r²SCAN in VASP.", "check_against_measurements": {"summary": "The valence offsets were compared with published measurements on 103 pairs, whatever face was measured, and the conduction offsets on 40, many of them derived from measured gaps. They were 0.91 and 0.93 eV off (root mean square). Half of the valence offsets were within 0.38 eV, but 19 missed by over 1 eV, and the worst by 3.9 eV. Sorted afterwards, those with a face that is said to be made neutral by a partly filled plane, or with a warning of a field, did no better than predicting no change, and those with a gap of over 6 eV were about 1.2 eV off. The work and the dipole are unchecked. About a fifth of the library was added after this comparison: most of its magnets, ordered alloys and semimetals, every crystal of over 24 atoms, and those with Pr, Nd or a noble gas.", "properties": {"valence offset": {"bar": "missed, with a mean error in a change of 0.92 eV, against a bar of 0.35 and 1.76 for predicting no change", "least_change_taken_as_resolved": "0.95 eV"}, "conduction offset": {"bar": "missed, with a mean error in a change of 0.70 eV, against a bar of 0.35 and 1.42 for predicting no change", "least_change_taken_as_resolved": "0.95 eV"}}}, "known_limit": "Our DFT code often warns that a k-mesh, which is shifted off Γ, lacks the crystal's symmetry. For 107 bulk crystals with that warning, the HSE06 gaps were within 0.1 eV of VASP's. Its effect on the slabs is untested.", "warnings": ["Nothing tests how far the two crystals would react in time, or whether this interface could be grown. Other faces, endings or oxygen contents can give very different values."], "caution": "Some of these results are doubtful; see the notes after them.", "substrate": {"formula": "PdSe2", "space_group": "Pbca", "lattice_lengths_A": [5.777, 5.901, 7.745], "face": "(001)", "cells_in_the_ending": 1, "outer_planes_before_relaxing": "Se₂, Pd₂ at 0.7 Å, Se₂ at 1.4 Å", "on_the_relaxed_bare_face": "each element's outermost atom lies at a depth of 0.0 Å for Se and 0.8 Å for Pd", "hse06_gap_eV": 0.6, "r2scan_rvv10_gap_without_spin_orbit_coupling_eV": 0.07, "spin_orbit_coupling_included": true, "bare_ionisation_energy_eV": 5.09, "bare_electron_affinity_eV": 4.49}, "film": {"formula": "CuAlTe2", "space_group": "I-42d", "lattice_lengths_A": [6.017, 6.017, 11.96], "face": "(001)", "cells_in_the_ending": 1, "outer_planes_before_relaxing": "Te, CuAl at 1.5 Å, Te₂ at 3.0 Å (the cut goes through a plane of Te₂, and leaves it partly filled, with Te)", "on_the_relaxed_bare_face": "each element's outermost atom lies at a depth of 0.0 Å for Te, 2.0 Å for Cu and 2.1 Å for Al", "note": "The lattice lengths are the unstrained crystal's, and the bare levels the strained film's.", "hse06_gap_eV": 2.11, "r2scan_rvv10_gap_without_spin_orbit_coupling_eV": 1.69, "spin_orbit_coupling_included": true, "bare_ionisation_energy_eV": null, "bare_electron_affinity_eV": null}, "fit": "1 cell of CuAlTe₂(001) on 1 of PdSe₂(001), with [100] along [100], in 34.1 Å² and 64 atoms; the film is strained by −1.9% and −4.0% in the plane and +3.8% along its normal", "values": {"valence_offset_eV": null, "conduction_offset_eV": null, "work_of_separation_J_per_m2": null, "shortest_distance_across_A": 3.29, "interface_dipole_eV": null, "alignment": null}, "standard_errors": {}, "definitions": {"valence_offset_eV": "The film's valence edge less the substrate's.", "conduction_offset_eV": "The film's conduction edge less the substrate's.", "work_of_separation_J_per_m2": "The energy to part the interface into two relaxed slabs, with the film still strained.", "shortest_distance_across_A": "The shortest distance between an atom of the substrate and one of the film.", "interface_dipole_eV": "How far joining raises the film's levels against the substrate's, from where a common vacuum level puts them."}, "search": ["PdSe₂ ends, before relaxing and in one cell of its face, in Se₂, Pd₂ at 0.7 Å, Se₂ at 1.4 Å", "CuAlTe₂ ends, before relaxing and in one cell of its face, in Te, CuAl at 1.5 Å, Te₂ at 3.0 Å (the cut goes through a plane of Te₂, and leaves it partly filled, with Te)"], "other_endings": [], "bonding": "shortest distance across 3.29 Å (Te–Pd, the film's atom first); contacts within 1.17 times their covalent radii and 0.7 Å of both atoms' shortest: none", "structure": {"cell_A": [[5.777, 0.0, 0.0], [0.0, 5.901, 0.0], [0.0, 0.0, 60.48]], "symbols": "Se Se Pd Pd Se Se Se Se Pd Pd Se Se Se Se Pd Pd Se Se Se Se Pd Pd Se Se Se Se Pd Pd Se Se Se Se Pd Pd Se Se Te Cu Al Te Te Cu Al Te Te Cu Al Te Te Cu Al Te Te Cu Al Te Te Cu Al Te Te Cu Al Te", "substrate_atoms": 36, "positions_from_the_learned_potential_A": [[5.14, 5.23, 7.53], [3.53, 2.28, 7.53], [2.92, 0.04, 8.31], [5.75, 2.99, 8.32], [0.64, 0.72, 8.97], [2.25, 3.67, 8.97], [3.53, 0.69, 11.34], [5.13, 3.64, 11.34], [0.0, 0.0, 12.04], [2.89, 2.95, 12.04], [2.24, 5.2, 12.76], [0.65, 2.25, 12.76], [5.13, 5.2, 15.19], [3.53, 2.25, 15.19], [2.89, 0.0, 15.92], [0.0, 2.95, 15.92], [0.65, 0.7, 16.64], [2.24, 3.65, 16.64], [3.53, 0.7, 19.07], [5.13, 3.65, 19.07], [0.0, 0.0, 19.79], [2.89, 2.95, 19.79], [2.24, 5.2, 20.51], [0.65, 2.25, 20.51], [5.13, 5.2, 22.94], [3.53, 2.25, 22.94], [2.89, 0.0, 23.66], [0.0, 2.95, 23.66], [0.64, 0.69, 24.37], [2.24, 3.64, 24.36], [3.53, 0.69, 26.71], [5.14, 3.64, 26.71], [0.03, 0.01, 27.37], [2.88, 2.95, 27.41], [2.24, 5.2, 28.15], [0.64, 2.26, 28.15], [3.81, 5.52, 52.95], [2.59, 0.42, 50.97], [4.48, 4.5, 50.83], [3.44, 2.47, 49.56], [0.66, 5.56, 49.48], [4.89, 1.06, 47.98], [2.01, 3.95, 47.94], [3.52, 5.46, 46.4], [0.51, 2.5, 46.4], [4.9, 3.98, 44.85], [2.01, 1.03, 44.85], [0.57, 5.4, 43.3], [3.45, 2.55, 43.3], [2.02, 3.98, 41.75], [4.9, 1.03, 41.75], [0.63, 2.51, 40.2], [3.4, 5.45, 40.2], [2.01, 1.03, 38.64], [4.9, 3.98, 38.65], [3.46, 2.45, 37.1], [0.56, 5.5, 37.09], [4.91, 1.02, 35.51], [1.98, 3.98, 35.57], [3.55, 5.35, 33.99], [0.53, 2.51, 33.97], [4.3, 3.39, 32.55], [2.53, 1.47, 32.69], [3.6, 2.1, 30.56]], "relaxed_positions_A": [[5.14, 5.23, 7.53], [3.53, 2.28, 7.53], [2.92, 0.04, 8.31], [5.75, 2.99, 8.32], [0.64, 0.72, 8.97], [2.25, 3.67, 8.97], [3.53, 0.69, 11.34], [5.13, 3.64, 11.34], [0.0, 0.0, 12.04], [2.89, 2.95, 12.04], [2.24, 5.2, 12.76], [0.65, 2.25, 12.76], [5.13, 5.2, 15.19], [3.53, 2.25, 15.19], [2.89, 0.0, 15.92], [0.0, 2.95, 15.92], [0.65, 0.7, 16.64], [2.24, 3.65, 16.64], [3.53, 0.7, 19.07], [5.13, 3.65, 19.07], [0.0, 0.0, 19.79], [2.89, 2.95, 19.79], [2.24, 5.2, 20.51], [0.65, 2.25, 20.51], [5.13, 5.2, 22.94], [3.53, 2.25, 22.94], [2.89, 0.0, 23.66], [0.0, 2.95, 23.66], [0.65, 0.7, 24.38], [2.24, 3.65, 24.38], [3.53, 0.69, 26.75], [5.14, 3.65, 26.74], [0.02, 0.01, 27.41], [2.89, 2.95, 27.45], [2.24, 5.2, 28.2], [0.65, 2.25, 28.18], [3.81, 5.52, 52.95], [2.59, 0.42, 50.96], [4.48, 4.49, 50.82], [3.44, 2.47, 49.55], [0.66, 5.56, 49.47], [4.89, 1.06, 47.97], [2.01, 3.95, 47.93], [3.51, 5.46, 46.4], [0.51, 2.5, 46.4], [4.9, 3.98, 44.84], [2.01, 1.02, 44.85], [0.57, 5.39, 43.29], [3.44, 2.55, 43.29], [2.01, 3.98, 41.74], [4.9, 1.03, 41.74], [0.63, 2.51, 40.19], [3.4, 5.45, 40.19], [2.01, 1.02, 38.64], [4.89, 3.98, 38.64], [3.46, 2.44, 37.09], [0.56, 5.5, 37.09], [4.9, 1.0, 35.52], [1.98, 3.97, 35.56], [3.54, 5.36, 33.99], [0.51, 2.5, 33.97], [4.31, 3.41, 32.54], [2.53, 1.49, 32.67], [3.62, 2.12, 30.55]], "largest_force_eV_per_A": 0.027}, "notes_on_the_results": {"warnings": ["CuAlTe₂'s bare levels, and so the dipole, are those of its partly filled plane, and may be far from a real surface's. So may the line-up, where the crystals hardly bond.", "The comparison with measurements had no search of the whole zone, and took every spin–orbit shift from r²SCAN, so it doesn't test how the edges of PdSe₂ are found here."], "why_null": "Values of bare_ionisation_energy_eV, bare_electron_affinity_eV, valence_offset_eV, conduction_offset_eV, work_of_separation_J_per_m2, interface_dipole_eV and alignment that aren't known to be sound are left out."}, "run_times": ["structure search with the learned potential PET-MAD and D3 (64 atoms): 117 s on 16 vCPUs (AMD EPYC).", "r²SCAN+rVV10 potentials and edges of a bulk crystal in our DFT code, 2 runs (8 to 12 atoms): 7 to 8 s each on 16 vCPUs (AMD EPYC).", "HSE06 band edges of a bulk crystal in our DFT code, 2 runs (8 to 12 atoms): 17 to 19 s each on 16 vCPUs (AMD EPYC).", "r²SCAN+rVV10 relaxation of a slab in our DFT code, 3 runs (28 to 64 atoms): 63 to 379 s each on 16 vCPUs (Intel Xeon).", "r²SCAN+rVV10 single point of a slab in our DFT code, 3 runs (28 to 64 atoms): 27 to 188 s each on 16 vCPUs (AMD EPYC, Intel Xeon).", "HSE06 band edges of PdSe₂, at listed points and over the zone, in our DFT code (12 atoms): 21 s on 16 vCPUs (AMD EPYC).", "HSE06 band edges of PdSe₂ over the zone, without and with spin–orbit coupling, each started from r²SCAN, in our DFT code (12 atoms): 339 s on 16 vCPUs (Intel Xeon).", "HSE06 band edges of CuAlTe₂, at listed points and over the zone, in our DFT code (8 atoms): 19 s on 16 vCPUs (AMD EPYC)."]}